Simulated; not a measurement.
{"formula": "PdCuAl3", "space_group": "P3m1", "property": "orbital make-up of the electronic states", "method": {"name": "r²SCAN, with Löwdin's projections of the states", "program": "our DFT code", "known_error": "In our tests on 61 crystals, our DFT code and VASP agreed within 0.05 eV on a centre and 1 point on a share nine times in ten, but another choice of orbitals often changes a share by 10 to 60% of itself, and typically moves a centre by 0.1 eV, or by 0.3 for an early metal's d and 0.7 for a metal's p."}, "notes": ["Our DFT code projects the states on free atoms' orbitals, made orthogonal by Löwdin's method, and our own script averages over energy, so counts and shares are approximate.", "A shell's centre is the mean energy of the middle 80% of its filled states, over all its element's atoms, and its marks are the means around their 10% and 90% points. Its count includes its share of the bonds, so a formally empty shell has one too.", "Energies are from the Fermi level, and states are counted down to −12 eV, or −17 for Al 3p. A shell may have gaps between its marks, so its centre is a mean and needn't be a level. Weight in a distant band can pull a mark far out, and the centre too.", "Densities of states are of both spins, and are converged to about 5%, except beside narrow peaks and in dips. Those at the Fermi level are averaged over about 0.1 eV, so beside a steep edge they take in its tail.", "The rest of the states lies in shells that aren't named, such as most elements' outer s, or in no orbital, as between the atoms. Most metals' empty p shells aren't projected on, so their neighbours' counts and shares take in part of that weight."], "values": {"filled_shells": {"Pd 4d": {"electrons_per_atom": 9.3, "centre_eV": -4.85, "lower_mark_eV": -6.5, "upper_mark_eV": -3.1}, "Cu 3d": {"electrons_per_atom": 9.7, "centre_eV": -4.32, "lower_mark_eV": -5.5, "upper_mark_eV": -3.5}, "Al 3p": {"electrons_per_atom": 2.3, "centre_eV": -4.09, "lower_mark_eV": -8.1, "upper_mark_eV": -1.0}}, "states_at_the_fermi_level_per_eV_per_atom": 0.18, "mean_states_per_eV_per_atom_in_ranges_from_the_fermi_level": {"−1.5 to 0 eV": 0.23, "−0.3 to 0 eV": 0.19, "0 to 0.3 eV": 0.19, "0 to 1.5 eV": 0.21}, "shares_at_the_fermi_level_percent": {"Al 3p": 64, "Pd 4d": 11, "Cu 3d": 6, "the rest": 19}, "states_at_the_fermi_level_per_eV_per_atom_of_its_element": {"Pd 4d": 0.097, "Cu 3d": 0.055, "Al 3p": 0.19}}, "structure": {"cell": {"a": 4.185, "c": 5.038}, "sites": [["Pd", "1a", 0, 0, 0], ["Cu", "1b", "1/3", "2/3", 0.3054], ["Al", "1a", 0, 0, 0.5045], ["Al", "1b", "1/3", "2/3", 0.7935], ["Al", "1c", "2/3", "1/3", 0.1491]], "relaxed_in": "r²SCAN", "starting_structure": "a guess, made by putting other elements into another crystal's structure, and relaxing or resizing it with learned potentials"}, "ground_state": {"method": "r²SCAN", "program": "our DFT code", "energy_above_hull_meV_per_atom": 0, "magnetic_order": "none"}, "notes_on_the_results": {"notes": ["Within 1.5 eV of the Fermi level the density of states, per eV and atom and averaged over about 0.1 eV, is highest (0.31) at the lower end of that range. Within 1.5 eV of the Fermi level it is lowest (0.17) at +1.30 eV."]}, "run_times": {"this_property": ["Our DFT code, r²SCAN single point with density of states (5 atoms, 700 k-points, 4,212-point k-mesh for the density of states): 35 s on 4 vCPUs (AMD EPYC)."]}}